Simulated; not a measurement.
{"series": "Ions by the loss of Cl from TiClₙ(OMe), in the gas", "what_changes": "the number of Cl ligands, n", "about": "These values are gathered from the members' own records, and the series may have further members that aren't given here. A pair of members is compared in the methods that have both. The methods disagree on it if two put it in opposite orders, each by more than any stated margin, and it's otherwise too close to tell if one is within that margin. Signs are counted likewise. A percentage is null where the mean size is within the margin. Agreement between methods doesn't show that they're right.", "quantities": [{"quantity": "the threshold at 0 K of dissociative attachment, with the electron on what is lost, in eV", "methods_and_checks": ["A threshold is the least energy that an electron has to bring for the parts at rest, with no barrier or resonance calculated, and a negative one means that the step gives out energy. Single points in PySCF, in a triple-zeta basis with diffuse functions (quadruple zeta for CCSD(T)), on ωB97X-D3(BJ) structures, with a shared spin–orbit shift and, unless the value is vertical, zero-point energy. A member may never have been made. Each ion has the lowest form that any start reached. Other isomers weren't searched for, and may lie lower. Thresholds of attachment aren't checked against measurements."], "members": [{"member": "e⁻ + TiCl(OMe) → Ti(OMe) + Cl⁻", "note": "The methods disagree on the spin of Ti(OMe): the doublet is lower in ωB97M-V, by up to 0.06 eV. The relaxed Ti(OMe) is taken as the quartet in every method.", "ωB97M-V": 1.69, "PBE0-D3(BJ)": 1.69, "r²SCAN-D4": 1.73, "B2GP-PLYP-D3(BJ)": 1.87, "CCSD(T)": 1.92}, {"member": "e⁻ + TiCl3(OMe) → TiCl2(OMe) + Cl⁻", "note": "ωB97M-V is 0.38 eV from CCSD(T) for this value, so the main value is unsure.", "ωB97M-V": 0.2, "PBE0-D3(BJ)": 0.43, "r²SCAN-D4": 0.72, "B2GP-PLYP-D3(BJ)": 0.63, "CCSD(T)": 0.58}], "agreement": {"margin": 0.05, "all methods": {"on_each_member's_sign": {"agree": 2, "disagree": 0}, "on_each_pair's_order": {"agree": 1, "disagree": 0}}, "PBE0-D3(BJ) against ωB97M-V": {"on_each_member's_sign": {"agree": 2, "disagree": 0}, "on_each_pair's_order": {"agree": 1, "disagree": 0}, "mean_difference": 0.115, "mean_absolute_difference_as_percent_of_the_mean_size": 12.2, "mean_absolute_difference_in_changes_between_members_as_percent_of_their_mean_size": 15.4}, "r²SCAN-D4 against ωB97M-V": {"on_each_member's_sign": {"agree": 2, "disagree": 0}, "on_each_pair's_order": {"agree": 1, "disagree": 0}, "mean_difference": 0.28, "mean_absolute_difference_as_percent_of_the_mean_size": 29.6, "mean_absolute_difference_in_changes_between_members_as_percent_of_their_mean_size": 32.2}, "B2GP-PLYP-D3(BJ) against ωB97M-V": {"on_each_member's_sign": {"agree": 2, "disagree": 0}, "on_each_pair's_order": {"agree": 1, "disagree": 0}, "mean_difference": 0.305, "mean_absolute_difference_as_percent_of_the_mean_size": 32.3, "mean_absolute_difference_in_changes_between_members_as_percent_of_their_mean_size": 16.8}, "CCSD(T) against ωB97M-V": {"on_each_member's_sign": {"agree": 2, "disagree": 0}, "on_each_pair's_order": {"agree": 1, "disagree": 0}, "mean_difference": 0.305, "mean_absolute_difference_as_percent_of_the_mean_size": 32.3, "mean_absolute_difference_in_changes_between_members_as_percent_of_their_mean_size": 10.1}}}]}